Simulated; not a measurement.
{"material": "P4₂/mnm GeO₂(100) on I4/mmm Sr₂ZnN₂(001)", "family": "junctions of semiconductors and insulators", "design": {"substrate": "Sr2ZnN2", "film": "GeO2", "fit": 1}, "method": "One abrupt interface between two stoichiometric slabs in vacuum, at 0 K, with the film strained to the substrate. Indices are on the axes of each space group's standard setting. Each crystal was relaxed beforehand in r²SCAN+rVV10 in VASP. The learned potential PET-MAD ranked its faces and endings, and with D3 chose the arrangement, and but for magnetic metals and some other magnets set the film's thinning and inner displacements and each slab's far face, which DFT holds as they are. r²SCAN+rVV10 in our DFT code (PAW, 480 eV, dipole correction) relaxed up to 6 Å on each side of the interface, and the same atoms of each slab alone, for up to three pairs of endings. The values are those of the pair with the highest work of separation less the cost of its two cuts, which is the potential's less what the bare slabs gain in DFT. Band edges are those of the unstrained bulk crystals in HSE06, plus any spin–orbit shift from r²SCAN in VASP, lined up by the atoms' potentials in each slab's middle, and followed to the interface along any field there.", "check_against_measurements": {"summary": "The valence offsets were compared with published measurements on 103 pairs, whatever face was measured, and the conduction offsets on 40, many of them derived from measured gaps. They were 0.91 and 0.93 eV off (root mean square). Half of the valence offsets were within 0.38 eV, but 19 missed by over 1 eV, and the worst by 3.9 eV. Sorted afterwards, those with a face that is said to be made neutral by a partly filled plane, or with a warning of a field, did no better than predicting no change, and those with a gap of over 6 eV were about 1.2 eV off. The work and the dipole are unchecked. About a fifth of the library was added after this comparison: most of its magnets, ordered alloys and semimetals, every crystal of over 24 atoms, and those with Pr, Nd or a noble gas.", "properties": {"valence offset": {"bar": "missed, with a mean error in a change of 0.92 eV, against a bar of 0.35 and 1.76 for predicting no change", "least_change_taken_as_resolved": "0.95 eV"}, "conduction offset": {"bar": "missed, with a mean error in a change of 0.70 eV, against a bar of 0.35 and 1.42 for predicting no change", "least_change_taken_as_resolved": "0.95 eV"}}}, "known_limit": "Our DFT code often warns that a k-mesh, which is shifted off Γ, lacks the crystal's symmetry. For 107 bulk crystals with that warning, the HSE06 gaps were within 0.1 eV of VASP's. Its effect on the slabs is untested.", "warnings": ["Nothing tests how far the two crystals would react in time, or whether this interface could be grown. Other faces, endings or oxygen contents can give very different values."], "caution": "Some of these results are doubtful; see the notes after them.", "substrate": {"formula": "Sr2ZnN2", "space_group": "I4/mmm", "lattice_lengths_A": [3.841, 3.841, 12.784], "face": "(001)", "cells_in_the_ending": 1, "outer_planes_before_relaxing": "SrN, Zn at 2.0 Å", "on_the_relaxed_bare_face": "each element's outermost atom lies at a depth of 0.0 Å for Sr, 0.2 Å for N and 2.1 Å for Zn", "hse06_gap_eV": 1.62, "r2scan_rvv10_gap_without_spin_orbit_coupling_eV": 1.08, "spin_orbit_coupling_included": true, "bare_ionisation_energy_eV": 2.22, "bare_electron_affinity_eV": 0.6}, "film": {"formula": "GeO2", "space_group": "P4_2/mnm", "lattice_lengths_A": [4.4, 4.4, 2.875], "face": "(100)", "cells_in_the_ending": 1, "outer_planes_before_relaxing": "O, Ge at 0.9 Å, O at 1.7 Å, O at 2.2 Å", "on_the_relaxed_bare_face": "each element's outermost atom lies at a depth of 0.0 Å for O and 1.0 Å for Ge", "note": "The lattice lengths are the unstrained crystal's, and the bare levels the strained film's.", "hse06_gap_eV": 3.75, "r2scan_rvv10_gap_without_spin_orbit_coupling_eV": 2.51, "spin_orbit_coupling_included": true, "bare_ionisation_energy_eV": 9.55, "bare_electron_affinity_eV": 5.8}, "fit": "6 cells of GeO₂(100) on 5 of Sr₂ZnN₂(001), with [010] along [2-10], in 73.8 Å² and 244 atoms; the film is strained by −0.4% and −2.4% in the plane and +1.6% along its normal", "values": {"valence_offset_eV": -3.96, "conduction_offset_eV": -1.84, "work_of_separation_J_per_m2": 0.88, "shortest_distance_across_A": 2.57, "interface_dipole_eV": 3.37, "alignment": "a broken gap (type III), with the lower conduction edge in GeO₂ and the higher valence edge in Sr₂ZnN₂"}, "standard_errors": {"valence_offset_eV": 0.2, "conduction_offset_eV": 0.2, "interface_dipole_eV": 0.2}, "definitions": {"valence_offset_eV": "The film's valence edge less the substrate's.", "conduction_offset_eV": "The film's conduction edge less the substrate's.", "work_of_separation_J_per_m2": "The energy to part the interface into two relaxed slabs, with the film still strained.", "shortest_distance_across_A": "The shortest distance between an atom of the substrate and one of the film.", "interface_dipole_eV": "How far joining raises the film's levels against the substrate's, from where a common vacuum level puts them.", "standard_errors": "Rough allowances for tied endings, a field in a slab, charge in r²SCAN's bands or a semimetal's gap on the k-mesh. They aren't statistical, and leave out the method's own error."}, "search": ["the learned potential PET-MAD, with D3's dispersion, relaxed 32 placings, and has a work of separation of 1.01 J/m² for this one", "Sr₂ZnN₂ ends, before relaxing and in one cell of its face, in SrN, Zn at 2.0 Å", "GeO₂ ends, before relaxing and in one cell of its face, in O, Ge at 0.9 Å, O at 1.7 Å, O at 2.2 Å"], "other_endings": [], "bonding": "shortest distance across 2.57 Å (O–Sr, the film's atom first); contacts within 1.17 times their covalent radii and 0.7 Å of both atoms' shortest: O–Sr 6.8 per nm² at 2.57–3.00 Å", "structure": {"cell_A": [[3.841, 7.682, 0.0], [-7.682, 3.841, 0.0], [0.0, 0.0, 57.6]], "symbols": "Sr N Zn N Sr Sr N Zn N Sr Sr N Zn N Sr Sr N Zn N Sr Sr N Zn N Sr Sr N Zn N Sr Sr N Zn N Sr Sr N Zn N Sr Sr N Zn N Sr Sr N Zn N Sr Sr N Zn N Sr Sr N Zn N Sr Sr N Zn N Sr Sr N Zn N Sr Sr N Zn N Sr Sr N Zn N Sr Sr N Zn N Sr Sr N Zn N Sr Sr N Zn N Sr Sr N Zn N Sr O Ge O O Ge O O Ge O O Ge O O Ge O O Ge O O Ge O O Ge O O Ge O O Ge O O Ge O O Ge O O Ge O O Ge O O Ge O O Ge O O Ge O O Ge O O Ge O O Ge O O Ge O O Ge O O Ge O O Ge O O Ge O O Ge O O Ge O O Ge O O Ge O O Ge O O Ge O O Ge O O Ge O O Ge O O Ge O O Ge O O Ge O O Ge O O Ge O O Ge O O Ge O O Ge O O Ge O O Ge O O Ge O O Ge O O Ge O O Ge O", "substrate_atoms": 100, "positions_from_the_learned_potential_A": [[0.01, 7.68, 7.0], [-1.92, 5.76, 7.29], [-1.92, 5.76, 9.11], [-1.92, 5.76, 10.94], [-0.0, 7.68, 11.12], [-1.92, 5.76, 13.46], [-0.0, 7.68, 13.66], [-0.0, 7.68, 15.49], [-0.0, 7.68, 17.31], [-1.92, 5.76, 17.51], [-0.0, 7.68, 19.86], [-1.92, 5.76, 20.05], [-1.92, 5.76, 21.88], [-1.92, 5.76, 23.7], [-0.0, 7.68, 23.9], [-1.92, 5.76, 26.27], [0.01, 7.69, 26.37], [-3.83, 3.79, 28.19], [-3.81, 3.71, 29.97], [-1.96, 5.73, 30.49], [-3.84, 3.84, 7.0], [-1.92, 9.6, 7.29], [-1.92, 9.6, 9.11], [-1.92, 9.6, 10.94], [-3.85, 3.84, 11.12], [-1.92, 9.6, 13.46], [-3.84, 3.84, 13.66], [-3.84, 3.84, 15.49], [-3.84, 3.84, 17.31], [-1.92, 9.6, 17.51], [-3.84, 3.84, 19.86], [-1.92, 9.6, 20.05], [-1.92, 9.6, 21.88], [-1.92, 9.6, 23.7], [-3.84, 3.84, 23.9], [-1.93, 9.6, 26.27], [-3.84, 3.85, 26.36], [-3.86, 7.64, 28.23], [-3.87, 7.56, 30.02], [-1.94, 9.46, 30.43], [-3.84, 7.68, 7.0], [-5.76, 5.76, 7.29], [-5.76, 5.76, 9.11], [-5.76, 5.76, 10.94], [-3.85, 7.68, 11.12], [-5.76, 5.76, 13.46], [-3.84, 7.68, 13.66], [-3.84, 7.68, 15.49], [-3.84, 7.68, 17.31], [-5.76, 5.76, 17.51], [-3.84, 7.68, 19.86], [-5.76, 5.76, 20.05], [-5.76, 5.76, 21.88], [-5.76, 5.76, 23.7], [-3.84, 7.68, 23.9], [-5.76, 5.76, 26.27], [-3.84, 7.69, 26.4], [3.82, 7.67, 28.24], [3.8, 7.64, 30.03], [-5.77, 5.65, 30.47], [-7.68, 3.84, 7.0], [1.92, 5.76, 7.29], [1.92, 5.76, 9.11], [1.92, 5.76, 10.94], [3.84, 7.68, 11.12], [1.92, 5.76, 13.46], [3.84, 7.68, 13.66], [3.84, 7.68, 15.49], [3.84, 7.68, 17.31], [1.92, 5.76, 17.51], [3.84, 7.68, 19.86], [1.92, 5.76, 20.05], [1.92, 5.76, 21.88], [1.92, 5.76, 23.7], [3.84, 7.68, 23.9], [1.92, 5.76, 26.28], [-7.68, 3.84, 26.41], [0.01, 3.85, 28.23], [0.01, 3.83, 30.02], [1.89, 5.76, 30.56], [0.01, 3.84, 7.0], [-1.92, 1.92, 7.29], [-1.92, 1.92, 9.11], [-1.92, 1.92, 10.94], [-0.0, 3.84, 11.12], [-1.92, 1.92, 13.46], [-0.0, 3.84, 13.66], [-0.0, 3.84, 15.49], [-0.0, 3.84, 17.31], [-1.92, 1.92, 17.51], [-0.0, 3.84, 19.86], [-1.92, 1.92, 20.05], [-1.92, 1.92, 21.88], [-1.92, 1.92, 23.7], [-0.0, 3.84, 23.9], [-1.92, 1.92, 26.28], [-0.0, 3.84, 26.4], [-0.02, 7.66, 28.2], [-0.1, 7.62, 29.98], [-1.88, 1.99, 30.51], [-4.28, 7.1, 50.6], [-2.76, 6.94, 49.63], [-3.55, 8.55, 48.87], [-3.27, 5.93, 48.19], [-4.97, 5.73, 47.4], [-2.16, 8.15, 46.57], [-4.4, 6.87, 46.0], [-2.73, 7.01, 45.16], [-3.62, 8.42, 44.32], [-3.3, 5.86, 43.77], [-4.97, 5.73, 42.93], [-2.15, 8.15, 42.09], [-4.39, 6.87, 41.53], [-2.73, 7.01, 40.69], [-3.62, 8.42, 39.85], [-3.3, 5.86, 39.3], [-4.97, 5.73, 38.46], [-2.15, 8.16, 37.58], [-4.4, 6.86, 37.01], [-2.72, 7.02, 36.24], [-3.59, 8.48, 35.37], [-3.23, 6.0, 34.75], [-4.98, 5.72, 34.04], [-1.98, 8.45, 32.92], [-6.2, 3.26, 50.6], [-4.68, 3.1, 49.63], [-5.48, 4.71, 48.87], [-1.35, 9.77, 48.19], [-3.05, 9.57, 47.4], [-4.08, 4.31, 46.57], [-2.48, 10.71, 46.0], [-4.65, 3.16, 45.16], [-5.54, 4.58, 44.32], [-1.38, 9.7, 43.77], [-3.05, 9.57, 42.93], [-4.07, 4.31, 42.09], [-2.47, 10.71, 41.53], [-4.65, 3.16, 40.69], [-5.54, 4.58, 39.85], [-1.38, 9.7, 39.3], [-3.05, 9.57, 38.46], [-4.07, 4.32, 37.58], [-2.48, 10.7, 37.0], [-4.65, 3.17, 36.24], [-5.51, 4.63, 35.37], [-1.31, 9.83, 34.72], [-3.06, 9.52, 34.0], [-3.94, 4.66, 32.95], [-1.72, 5.82, 50.6], [-0.2, 5.66, 49.63], [-0.99, 7.27, 48.87], [-0.71, 4.65, 48.19], [-2.41, 4.45, 47.4], [0.4, 6.87, 46.57], [-1.84, 5.59, 46.0], [-0.17, 5.73, 45.16], [-1.06, 7.14, 44.32], [-0.74, 4.58, 43.77], [-2.41, 4.45, 42.93], [0.41, 6.87, 42.09], [-1.83, 5.59, 41.53], [-0.17, 5.73, 40.69], [-1.06, 7.14, 39.85], [-0.74, 4.58, 39.3], [-2.41, 4.45, 38.46], [0.41, 6.88, 37.58], [-1.83, 5.58, 37.0], [-0.16, 5.74, 36.23], [-1.03, 7.19, 35.36], [-0.67, 4.72, 34.67], [-2.45, 4.4, 34.01], [0.58, 7.09, 32.98], [-3.64, 1.98, 50.6], [-2.12, 1.82, 49.63], [-2.91, 3.43, 48.87], [1.21, 8.49, 48.19], [-0.49, 8.29, 47.4], [-1.52, 3.03, 46.57], [0.08, 9.43, 46.0], [-2.09, 1.88, 45.16], [-2.98, 3.3, 44.32], [1.18, 8.42, 43.77], [-0.49, 8.29, 42.93], [-1.51, 3.03, 42.09], [0.09, 9.43, 41.53], [-2.09, 1.88, 40.69], [-2.98, 3.3, 39.85], [1.18, 8.42, 39.3], [-0.49, 8.29, 38.46], [-1.51, 3.04, 37.58], [0.08, 9.42, 37.0], [-2.08, 1.9, 36.23], [-2.96, 3.36, 35.38], [1.26, 8.56, 34.71], [-0.48, 8.23, 33.99], [-1.45, 3.25, 32.97], [0.84, 4.54, 50.6], [-5.32, 8.22, 49.63], [1.57, 5.99, 48.87], [-5.83, 7.21, 48.19], [0.16, 3.17, 47.4], [-4.72, 9.43, 46.57], [0.72, 4.31, 46.0], [-5.29, 8.29, 45.16], [1.5, 5.86, 44.32], [-5.86, 7.14, 43.77], [0.15, 3.17, 42.93], [-4.71, 9.43, 42.09], [0.73, 4.31, 41.53], [-5.29, 8.29, 40.69], [1.5, 5.86, 39.85], [-5.86, 7.14, 39.3], [0.15, 3.17, 38.46], [-4.71, 9.44, 37.59], [0.72, 4.3, 37.0], [-5.28, 8.3, 36.24], [1.53, 5.91, 35.39], [-5.8, 7.29, 34.71], [0.11, 3.12, 33.97], [-4.6, 9.66, 32.99], [-1.08, 0.7, 50.6], [-7.24, 4.38, 49.63], [-0.35, 2.15, 48.87], [-3.91, 11.05, 48.19], [2.08, 7.01, 47.4], [-6.64, 5.59, 46.57], [2.64, 8.15, 46.0], [-7.21, 4.45, 45.16], [-0.42, 2.02, 44.32], [-3.94, 10.98, 43.77], [2.07, 7.01, 42.93], [-6.64, 5.59, 42.09], [2.65, 8.15, 41.53], [-7.21, 4.45, 40.69], [-0.42, 2.02, 39.85], [-3.94, 10.98, 39.3], [2.07, 7.01, 38.46], [-6.63, 5.6, 37.58], [2.64, 8.14, 37.0], [-7.2, 4.46, 36.23], [-0.39, 2.08, 35.36], [-3.86, 11.12, 34.7], [2.07, 6.96, 34.03], [-6.5, 5.86, 32.97]], "relaxed_positions_A": [[0.01, 7.68, 7.0], [-1.92, 5.76, 7.29], [-1.92, 5.76, 9.11], [-1.92, 5.76, 10.94], [-0.0, 7.68, 11.12], [-1.92, 5.76, 13.46], [0.0, 7.68, 13.66], [0.0, 7.68, 15.49], [0.0, 7.68, 17.31], [-1.92, 5.76, 17.51], [0.0, 7.68, 19.86], [-1.92, 5.76, 20.05], [-1.92, 5.76, 21.88], [-1.92, 5.76, 23.7], [0.0, 7.68, 23.9], [-1.92, 5.76, 26.27], [0.0, 7.68, 26.4], [-3.83, 3.8, 28.21], [-3.82, 3.75, 30.0], [-1.95, 5.75, 30.53], [-3.84, 3.84, 7.0], [-1.92, 9.6, 7.29], [-1.92, 9.6, 9.11], [-1.92, 9.6, 10.94], [-3.85, 3.84, 11.12], [-1.92, 9.6, 13.46], [-3.84, 3.84, 13.66], [-3.84, 3.84, 15.49], [-3.84, 3.84, 17.31], [-1.92, 9.6, 17.51], [-3.84, 3.84, 19.86], [-1.92, 9.6, 20.05], [-1.92, 9.6, 21.88], [-1.92, 9.6, 23.7], [-3.84, 3.84, 23.9], [-1.93, 9.6, 26.26], [-3.85, 3.84, 26.39], [-3.87, 7.64, 28.24], [-3.86, 7.59, 30.04], [-1.95, 9.49, 30.46], [-3.84, 7.68, 7.0], [-5.76, 5.76, 7.29], [-5.76, 5.76, 9.11], [-5.76, 5.76, 10.94], [-3.85, 7.68, 11.12], [-5.76, 5.76, 13.46], [-3.84, 7.68, 13.66], [-3.84, 7.68, 15.49], [-3.84, 7.68, 17.31], [-5.76, 5.76, 17.51], [-3.84, 7.68, 19.86], [-5.76, 5.76, 20.05], [-5.76, 5.76, 21.88], [-5.76, 5.76, 23.7], [-3.84, 7.68, 23.9], [-5.77, 5.75, 26.27], [-3.85, 7.68, 26.42], [3.82, 7.67, 28.26], [3.81, 7.66, 30.06], [-5.76, 5.67, 30.49], [-7.68, 3.84, 7.0], [1.92, 5.76, 7.29], [1.92, 5.76, 9.11], [1.92, 5.76, 10.94], [3.84, 7.68, 11.12], [1.92, 5.76, 13.46], [3.84, 7.68, 13.66], [3.84, 7.68, 15.49], [3.84, 7.68, 17.31], [1.92, 5.76, 17.51], [3.84, 7.68, 19.86], [1.92, 5.76, 20.05], [1.92, 5.76, 21.88], [1.92, 5.76, 23.7], [3.84, 7.68, 23.9], [1.92, 5.76, 26.27], [-7.69, 3.84, 26.43], [0.01, 3.85, 28.26], [-0.0, 3.86, 30.06], [1.89, 5.78, 30.6], [0.01, 3.84, 7.0], [-1.92, 1.92, 7.29], [-1.92, 1.92, 9.11], [-1.92, 1.92, 10.94], [-0.0, 3.84, 11.12], [-1.92, 1.92, 13.46], [0.0, 3.84, 13.66], [0.0, 3.84, 15.49], [0.0, 3.84, 17.31], [-1.92, 1.92, 17.51], [0.0, 3.84, 19.86], [-1.92, 1.92, 20.05], [-1.92, 1.92, 21.88], [-1.92, 1.92, 23.7], [0.0, 3.84, 23.9], [-1.92, 1.92, 26.27], [0.0, 3.84, 26.43], [-0.01, 7.68, 28.22], [-0.08, 7.66, 30.01], [-1.89, 2.0, 30.57], [-4.27, 7.11, 50.58], [-2.75, 6.95, 49.61], [-3.54, 8.56, 48.85], [-3.26, 5.94, 48.17], [-4.96, 5.74, 47.38], [-2.15, 8.16, 46.55], [-4.39, 6.88, 45.97], [-2.72, 7.02, 45.14], [-3.61, 8.43, 44.3], [-3.29, 5.87, 43.75], [-4.96, 5.74, 42.91], [-2.14, 8.16, 42.07], [-4.38, 6.88, 41.51], [-2.72, 7.02, 40.67], [-3.61, 8.43, 39.83], [-3.29, 5.87, 39.28], [-4.96, 5.74, 38.44], [-2.15, 8.16, 37.6], [-4.39, 6.88, 37.03], [-2.71, 7.03, 36.21], [-3.58, 8.49, 35.38], [-3.24, 6.0, 34.75], [-4.98, 5.73, 34.01], [-2.0, 8.43, 32.9], [-6.19, 3.27, 50.58], [-4.67, 3.11, 49.61], [-5.46, 4.72, 48.85], [-1.34, 9.78, 48.17], [-3.04, 9.58, 47.38], [-4.07, 4.32, 46.55], [-2.47, 10.72, 45.97], [-4.64, 3.18, 45.14], [-5.53, 4.59, 44.3], [-1.37, 9.71, 43.75], [-3.04, 9.58, 42.91], [-4.06, 4.32, 42.07], [-2.46, 10.72, 41.51], [-4.64, 3.18, 40.67], [-5.53, 4.59, 39.83], [-1.37, 9.71, 39.28], [-3.04, 9.58, 38.44], [-4.07, 4.32, 37.6], [-2.48, 10.71, 37.01], [-4.65, 3.17, 36.2], [-5.51, 4.64, 35.38], [-1.32, 9.82, 34.71], [-3.06, 9.52, 33.97], [-3.95, 4.65, 32.93], [-1.71, 5.83, 50.58], [-0.19, 5.67, 49.61], [-0.98, 7.28, 48.85], [-0.7, 4.66, 48.17], [-2.4, 4.46, 47.38], [0.41, 6.88, 46.55], [-1.83, 5.6, 45.97], [-0.16, 5.74, 45.14], [-1.05, 7.15, 44.3], [-0.73, 4.59, 43.75], [-2.4, 4.46, 42.91], [0.42, 6.88, 42.07], [-1.82, 5.6, 41.51], [-0.16, 5.74, 40.67], [-1.05, 7.15, 39.83], [-0.73, 4.59, 39.28], [-2.4, 4.46, 38.44], [0.41, 6.88, 37.6], [-1.83, 5.59, 37.01], [-0.16, 5.74, 36.19], [-1.02, 7.21, 35.36], [-0.68, 4.72, 34.67], [-2.45, 4.4, 33.97], [0.57, 7.06, 32.96], [-3.63, 1.99, 50.58], [-2.11, 1.83, 49.61], [-2.9, 3.44, 48.85], [1.22, 8.5, 48.17], [-0.48, 8.3, 47.38], [-1.51, 3.04, 46.55], [0.09, 9.44, 45.97], [-2.08, 1.9, 45.14], [-2.97, 3.31, 44.3], [1.19, 8.43, 43.75], [-0.48, 8.3, 42.91], [-1.5, 3.04, 42.07], [0.1, 9.44, 41.51], [-2.08, 1.9, 40.67], [-2.97, 3.31, 39.83], [1.19, 8.43, 39.28], [-0.48, 8.3, 38.44], [-1.51, 3.04, 37.6], [0.09, 9.43, 37.01], [-2.08, 1.9, 36.2], [-2.96, 3.37, 35.38], [1.26, 8.56, 34.71], [-0.48, 8.24, 33.94], [-1.46, 3.21, 32.96], [0.85, 4.55, 50.58], [-5.31, 8.23, 49.61], [1.58, 6.0, 48.85], [-5.82, 7.22, 48.17], [0.17, 3.18, 47.38], [-4.71, 9.44, 46.55], [0.73, 4.32, 45.97], [-5.28, 8.3, 45.14], [1.51, 5.87, 44.3], [-5.85, 7.15, 43.75], [0.16, 3.18, 42.91], [-4.7, 9.44, 42.07], [0.74, 4.32, 41.51], [-5.28, 8.3, 40.67], [1.51, 5.87, 39.83], [-5.85, 7.15, 39.28], [0.16, 3.18, 38.44], [-4.71, 9.44, 37.6], [0.72, 4.31, 37.01], [-5.28, 8.3, 36.21], [1.54, 5.92, 35.4], [-5.8, 7.28, 34.72], [0.11, 3.13, 33.94], [-4.62, 9.63, 32.98], [-1.07, 0.71, 50.58], [-7.23, 4.39, 49.61], [-0.34, 2.16, 48.85], [-3.9, 11.06, 48.17], [2.09, 7.02, 47.38], [-6.63, 5.6, 46.55], [2.65, 8.16, 45.97], [-7.2, 4.46, 45.14], [-0.41, 2.03, 44.3], [-3.93, 10.99, 43.75], [2.08, 7.02, 42.91], [-6.63, 5.6, 42.07], [2.66, 8.16, 41.51], [-7.2, 4.46, 40.67], [-0.41, 2.03, 39.83], [-3.93, 10.99, 39.28], [2.08, 7.02, 38.44], [-6.63, 5.6, 37.6], [2.65, 8.15, 37.01], [-7.2, 4.47, 36.2], [-0.38, 2.09, 35.37], [-3.87, 11.12, 34.7], [2.07, 6.96, 34.0], [-6.49, 5.84, 32.95]], "largest_force_eV_per_A": 0.074}, "notes_on_the_results": {"warnings": ["Alone, the slab of Sr₂ZnN₂ has states deep in its gap, as a face that isn't fully reconstructed does. Its bare levels, the dipole and the work may therefore be far from a real surface's, and so may the line-up where the crystals hardly bond.", "The slab of GeO₂ carries a field, by which its levels are put 0.31 eV lower at the interface than in its middle. The values are less sure for that.", "In r²SCAN's narrower gaps the two crystals' bands overlap, so charge that passes between them may make the offsets too small."]}, "run_times": ["structure search with the learned potential PET-MAD and D3 (244 atoms): 910 s on 16 vCPUs (AMD EPYC).", "r²SCAN+rVV10 potentials and edges of a bulk crystal in our DFT code, 2 runs (5 to 6 atoms): 4 s each on 16 vCPUs (AMD EPYC).", "HSE06 band edges of a bulk crystal in our DFT code, 2 runs (5 to 6 atoms): 5 to 6 s each on 16 vCPUs (AMD EPYC).", "r²SCAN+rVV10 relaxation of a slab in our DFT code, 3 runs (100 to 244 atoms): 56 to 680 s each on 16 vCPUs (AMD EPYC, Intel Xeon).", "r²SCAN+rVV10 single point of a slab in our DFT code (244 atoms): 658 s on 60 vCPUs (Intel Xeon).", "r²SCAN+rVV10 single point of a slab in our DFT code, 2 runs (100 to 144 atoms): 116 to 145 s each on 16 vCPUs (AMD EPYC, Intel Xeon)."]}